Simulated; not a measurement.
{"formula": "Cs2B4O5(OH)4·H2O", "space_group": "P-1", "property": "effective masses", "method": {"name": "r²SCAN without spin–orbit coupling or phonons, as the bare bands' conductivity masses, averaged over each edge's carriers at 300 K", "program": "The DFT code and BoltzTraP2 26.3.1", "known_error": "We have no test on bands as narrow as its holes', whose masses depend strongly on the functional, and whose real carriers often hop as small polarons, while in our tests the electrons' masses of 12 semiconductors were 8% off HSE06's."}, "notes": ["A carrier's mass is the harmonic mean over directions.", "The distance to the next band is the least at one k-point, among the states within 0.1 eV of the edge.", "A density-of-states mass gives the effective density of states at 300 K, and can lie under the conductivity mass where a band isn't parabolic.", "Values are capped at 50 mₑ. A heavier mass is only rough, and the interpolation's noise can make it far too light.", "Coordinates of k are in the reciprocal axes of the conventional cell.", "The remaining notes are on the crystal's structure and ground state.", "The gap in r²SCAN is typically 20 to 30% too narrow, by our tests."], "values": {"electron_mass_mₑ": 0.57, "electron_masses_by_direction_mₑ": {"at 19° from [011]": 0.54, "at 8° from a": 0.56, "at 18° from [01−1]": 0.61}, "electron_density_of_states_mass_mₑ": 0.56, "effective_density_of_conduction_states_at_300_K_per_cm3": 1e+19, "conduction_bottom_at": "Γ", "distance_to_the_next_conduction_band_eV": 1.2, "hole_mass_mₑ": 36, "hole_masses_by_direction_mₑ": {"at 7° from [011]": 24, "at 15° from [01−1]": 38, "at 10° from a": "over 50"}, "hole_density_of_states_mass_mₑ": 14, "effective_density_of_valence_states_at_300_K_per_cm3": 1.3e+21, "valence_top_at": "zone-boundary point k = (0.5, 0, 0)", "distance_to_the_next_valence_band_eV": 0.0}, "structure": {"cell": {"a": 7.347, "b": 8.322, "c": 9.43, "alpha": 68.12, "beta": 86.52, "gamma": 75.7}, "sites": [["Cs", "2i", 0.0905, 0.1136, 0.2152], ["Cs", "2i", 0.2032, 0.5817, 0.1908], ["H", "2i", 0.0943, 0.7411, 0.4831], ["H", "2i", 0.348, 0.6508, 0.8074], ["H", "2i", 0.3654, 0.6323, 0.5205], ["H", "2i", 0.3723, 0.9294, 0.0483], ["H", "2i", 0.4666, 0.1977, 0.3754], ["H", "2i", 0.482, 0.9071, 0.7385], ["B", "2i", 0.166, 0.2384, 0.5781], ["B", "2i", 0.2848, 0.1202, 0.8463], ["B", "2i", 0.3102, 0.42, 0.8141], ["B", "2i", 0.471, 0.2648, 0.6422], ["O", "2i", 0.0243, 0.2785, 0.4705], ["O", "2i", 0.1364, 0.1576, 0.7292], ["O", "2i", 0.2424, 0.2759, 0.8977], ["O", "2i", 0.2738, 0.9582, 0.972], ["O", "2i", 0.2755, 0.5623, 0.8622], ["O", "2i", 0.3302, 0.283, 0.5248], ["O", "2i", 0.346, 0.7386, 0.426], ["O", "2i", 0.4111, 0.4273, 0.6857], ["O", "2i", 0.4708, 0.1067, 0.7771], ["O", "2i", 0.4979, 0.21, 0.2707]], "relaxed_in": "r²SCAN", "starting_structure": "a guess, made by putting other elements into another crystal's structure, and relaxing or resizing it with learned potentials"}, "ground_state": {"method": "r²SCAN", "program": "dft", "energy_above_hull_meV_per_atom": 0, "magnetic_order": "none"}, "notes_on_the_results": {"notes": ["Holes, whose edge lies at the zone-boundary point k = (0.5, 0, 0): 23.7 mₑ at 7° from [011], 37.5 at 15° from [01−1] and 75 at 10° from a, with a harmonic mean of 36.5. Their density-of-states mass, with all bands and valleys, is 13.8 mₑ. At the edge's own wavevector, the next band lies 0.08 eV lower. Among the states within 0.1 eV of the edge, that vertical distance falls to zero."]}, "run_times": {"this_property": ["r²SCAN single point with band energies, 5 runs (44 atoms, 18 k-points): from 33 s (bands at 61 k-points) to 68 s (bands at 320 k-points) on 16 vCPUs, summing to 3.6 min.", "BoltzTraP2, band interpolation and Boltzmann transport (44 atoms, 8 bands, 461 irreducible k-points): 6 s on 4 vCPUs (AMD EPYC).", "Together these used 58 vCPU-minutes."]}}